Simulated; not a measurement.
{"property": "how strain changes a point defect's energies", "host": "hexagonal La2O3", "formula": "La2O3", "defect": "Si on a site of La", "symbol": "Si_La", "method": "Plane-wave PAW DFT, in a supercell of 120 sites with one k-point away from Γ, Gaussian smearing of 0.01 eV and no symmetry, at 0 K and without vibrations, dispersion or spin–orbit coupling. Each charge starts from its own lowest site, structure and spin, which a search of many sites, rebonded shapes and random moves had found in r²SCAN and HSE06, without strain and with an older build. HSE06 relaxed the atoms to 0.005 eV/Å without strain, and to 0.01 at each strain of the series. DD-r²SCAN and r²SCAN each moved the atoms again, without strain. Each method has its own lattice and elastic constants, and its cutoff's middle is 510 eV in HSE06, 570 eV in DD-r²SCAN and 570 eV in r²SCAN. DD-r²SCAN is a dielectric-dependent global hybrid on r²SCAN, whose 22.5% of exact exchange is the inverse of r²SCAN's optical permittivity. Each relaxed cell was searched for lower electronic states. A strained one starts from the unstrained structure and magnetic order, so another form may come lower under strain. Dipoles come from the stress less the perfect supercell's, averaged over the defect's own symmetry. Charged formation energies have Kumagai and Oba's correction, with r²SCAN's static permittivity and its slope in the strain. Their dipoles take the band edge's own slope, in place of the program's estimated offset.", "known_error": "Against measurements, and as a share of their mean size, HSE06 missed the volumes of 12 dopants in Si, Ge, GaAs and diamond by 20% on average, the pressure shifts of 16 levels in Si, Ge, GaAs and InP by 19%, and the traceless dipoles of 6 defects in Si and diamond by 26%, with every clear sign right. Most of those levels' shifts are largely the band's own. No other host was checked, and so no oxide or nitride.", "definitions": "Strain and stress are positive in tension. The conventional cell's a lies along x and its b in the plane of x and y, and tensors are listed as xx, yy, zz, yz, xz and xy. The elastic dipole is minus the formation energy's slope in the strain, with the atoms' chemical potentials fixed. The relaxation volume is that energy's slope in the pressure, where 1 Å³ is 6.24 meV/GPa. It's the crystal's change of volume at a fixed number of sites. An atom's listed neighbours are only its nearest, and may leave out bonds that are over about a tenth longer. A charged defect's values depend on where its electrons go, and have the Fermi level tied to the valence band's top unless they name the conduction band. Where a strain splits either edge, dipoles and slopes take its mean, while the series takes the highest valence state and the lowest conduction one. In this host two valleys of the valence band's top are nearly level, so its slope is a blend of theirs. Under biaxial strain the crystal is a film on the named plane with a free face, and under uniaxial stress a bar along the named direction with free sides, both by linear elasticity. Slopes are for the printed orientation under each equivalent plane or direction. The series takes at each sign the one that lowers the energy most, as if the defect could turn. Each charge is oriented and turned by itself, so the difference of two charges' printed slopes needn't be a level's. The values hold only for the printed form and its copies under the host's symmetry. Any form on an unlike site or along an unlike bond wasn't strained, though it can lie close in energy and have slopes of the other sign.", "notes": [], "host_crystal": {"space_group": "P-3m1", "a_b_c_Å": {"HSE06": [3.919, 3.919, 6.139], "DD-r²SCAN": [3.923, 3.923, 6.111], "r²SCAN": [3.935, 3.935, 6.127]}, "volume_per_atom_Å3": {"HSE06": 16.33, "DD-r²SCAN": 16.29, "r²SCAN": 16.43}, "bulk_modulus_GPa": {"HSE06": 117, "DD-r²SCAN": 121, "r²SCAN": 116}, "elastic_constants_in_HSE06_GPa": {"C11": 215, "C12": 127, "C13": 83, "C14": 35, "C24": -35, "C33": 138, "C44": 63, "C56": 35, "C66": 44}, "band_gap_eV": {"HSE06": 5.28, "DD-r²SCAN": 6.05, "r²SCAN": 4.23}, "gap_under_pressure_meV_per_GPa": {"HSE06": 5.2, "DD-r²SCAN": 3.0, "r²SCAN": 1.8}, "dipole_to_add_per_unit_charge_for_the_conduction_band_in_HSE06_eV": [3.6, 3.6, -1.3, 0.0, 0.0, 0.0]}, "states": [{"charge": 1, "net_spin_μB": 0, "structure_in_HSE06": {"point_group_within_0.1_Å": "3m", "in_words": "One Si has 4 O at 1.64 to 1.68 Å, and lies 0.91 Å from a site of La, which in the perfect crystal has 7 neighbours at a mean 2.53 Å. The host's other largest moves are O by 0.67 Å, O by 0.65 Å, O by 0.65 Å and O by 0.41 Å.", "nearest_atoms_Å": ["Si 0.00 0.00 0.00", "O 1.40 0.81 0.32", "O 0.00 -1.61 0.33", "O -1.40 0.81 0.32", "O 0.00 0.00 -1.68", "O 0.00 2.66 2.50"]}, "Bader_charges_and_volumes_in_HSE06": "Si +3.27 e and 3.2 Å³; the perfect host's La +2.13 e and 18.6 Å³; the perfect host's O -1.42 e and 14.8 Å³", "elastic_dipole_eV": {"HSE06": [-9.6, -9.6, 4.8, 0.0, 0.0, 0.0], "DD-r²SCAN": [-11.7, -11.7, 3.9, 0.0, 0.0, 0.0], "r²SCAN": [-11.6, -11.6, 4.3, 0.0, 0.0, 0.0]}, "relaxation_volume_Å3": {"HSE06": -1.0, "DD-r²SCAN": -2.3, "r²SCAN": -2.1}, "relaxation_volume_with_the_Fermi_level_at_the_conduction_band_Å3": {"HSE06": -0.2, "DD-r²SCAN": -1.9, "r²SCAN": -1.8}, "slopes_of_the_formation_energy": {"meV_per_%_of_biaxial_strain": {"(0 0 1)": {"HSE06": 250, "DD-r²SCAN": 283, "r²SCAN": 286}}, "meV_per_%_of_strain_under_uniaxial_stress": {"[1 0 0], [1 1 0], [0 1 0]": {"HSE06": 42, "DD-r²SCAN": 55, "r²SCAN": 55}}}}, {"charge": -1, "net_spin_μB": 0, "structure_in_HSE06": {"point_group_within_0.1_Å": "1", "in_words": "One Si has 3 O at 1.72 to 1.81 Å, and lies 0.94 Å from a site of La, which in the perfect crystal has 7 neighbours at a mean 2.53 Å. The host's other largest moves are O by 0.98 Å, O by 0.58 Å, O by 0.55 Å and O by 0.48 Å.", "nearest_atoms_Å": ["Si 0.00 0.00 0.00", "O 0.47 -1.34 -0.97", "O -0.93 1.08 -0.96", "O -1.35 -0.79 0.93", "O 0.69 3.16 1.22", "O 0.79 0.45 -3.79"]}, "Bader_charges_and_volumes_in_HSE06": "Si +1.82 e and 13.4 Å³", "elastic_dipole_eV": {"HSE06": [6.0, 3.8, 3.9, 1.2, 3.0, 1.0], "DD-r²SCAN": [4.2, 2.8, 3.0, 1.6, 2.8, 1.3], "r²SCAN": [4.5, 3.1, 2.3, 1.5, 2.6, 1.2]}, "relaxation_volume_Å3": {"HSE06": 5.9, "DD-r²SCAN": 4.2, "r²SCAN": 3.9}, "relaxation_volume_with_the_Fermi_level_at_the_conduction_band_Å3": {"HSE06": 5.0, "DD-r²SCAN": 3.7, "r²SCAN": 3.7}, "slopes_of_the_formation_energy": {"meV_per_%_of_biaxial_strain": {"(0 0 1)": {"HSE06": -51, "DD-r²SCAN": -32, "r²SCAN": -47}}, "meV_per_%_of_strain_under_uniaxial_stress": {"[1 0 0], [0 1 0]": {"HSE06": -15, "DD-r²SCAN": -7, "r²SCAN": -9}, "[1 1 0]": {"HSE06": 4, "DD-r²SCAN": -5, "r²SCAN": -8}}}}], "levels": [{"transition": "(+1/-1)", "above_the_valence_band_eV": {"HSE06": 4.7, "DD-r²SCAN": 5.27, "r²SCAN": 3.96}, "growth_of_its_distance_from_the_valence_band_meV_per_GPa": {"HSE06": 21, "DD-r²SCAN": 20, "r²SCAN": 19}, "growth_of_its_distance_from_the_conduction_band_meV_per_GPa": {"HSE06": -16, "DD-r²SCAN": -17, "r²SCAN": -17}}], "agreement_of_the_methods": "Each of the defect's volumes and slopes has 3 methods. Of the 10 that aren't close to zero, they agree on every sign, and their range is a median 30% of the largest size. They agree on the order of the charges' volumes.", "series_in_HSE06": {"hydrostatic_pressure": {"volume_change_%": [-1.5, 0.0, 1.5], "pressure_GPa": [1.81, 0.0, -1.7], "band_gap_eV": [5.284, 5.28, 5.272], "charge_+1": {"change_in_formation_energy_meV": [-16, 0, -5], "the_same_at_the_conduction_band_meV": [-12, 0, -13], "mean_distance_from_Si_to_its_4_nearest_O_Å": [1.651, 1.652, 1.653]}, "charge_-1": {"change_in_formation_energy_meV": [51, 0, -74], "mean_distance_from_Si_to_its_3_nearest_O_Å": [1.752, 1.752, 1.753]}, "(+1/-1)_above_the_valence_band_eV": [4.73, 4.696, 4.661]}, "biaxial_strain_on_(0 0 1)": {"strain_%": [-2.0, -1.0, 0.0, 1.0, 2.0], "stress_GPa": [-5.24, -2.52, 0.0, 2.3, 4.39], "volume_change_per_unit_strain": 0.79, "band_gap_eV": [5.377, 5.353, 5.28, 5.163, 5.05], "rise_of_the_valence_top_beyond_its_mean_slope_meV": [62, 15, 0, 29, 56], "charge_+1": {"change_in_formation_energy_meV": [-546, -262, 0, 245, 418], "the_same_at_the_conduction_band_meV": [-449, -188, 0, 128, 189], "mean_distance_from_Si_to_its_4_nearest_O_Å": [1.645, 1.649, 1.652, 1.654, 1.656]}, "charge_-1": {"change_in_formation_energy_meV": [-49, 13, 0, -102, -251], "mean_distance_from_Si_to_its_3_nearest_O_Å": [1.754, 1.754, 1.752, 1.749, 1.744]}, "(+1/-1)_above_the_valence_band_eV": [4.945, 4.833, 4.696, 4.522, 4.361]}, "uniaxial_stress_along_[1 0 0]_unless_another_is_named": {"strain_%": [-1.0, 0.0, 1.0], "stress_GPa": [-0.83, 0.0, 0.81], "volume_change_per_unit_strain": 0.13, "band_gap_eV": [5.257, 5.28, 5.249], "rise_of_the_valence_top_beyond_its_mean_slope_meV": [35, 0, 14], "charge_+1": {"change_in_formation_energy_meV": [-13, 0, 49], "the_same_at_the_conduction_band_meV": [-36, 0, 18], "mean_distance_from_Si_to_its_4_nearest_O_Å": [1.651, 1.652, 1.652]}, "charge_-1": {"direction": ["[1 1 0]", null, "[1 0 0]"], "change_in_formation_energy_meV": [-49, 0, -37], "mean_distance_from_Si_to_its_3_nearest_O_Å": [1.753, 1.752, 1.751]}, "(+1/-1)_above_the_valence_band_eV": [4.678, 4.696, 4.653]}}, "run_times": ["HSE06 relaxation and search for lower states of the perfect supercell, in the DFT code (120 atoms): 48 s on one H200.", "HSE06 relaxation and search for lower states, in the DFT code, 2 runs (120 atoms): 29 to 36 s each on one H200.", "HSE06 relaxations and searches for lower states under strain of the perfect supercell, in the DFT code, 4 runs (120 atoms): 49 to 87 s each on one H200.", "HSE06 relaxations and searches for lower states under strain, in the DFT code, 2 runs (120 atoms): 202 to 207 s each on one H200.", "DD-r²SCAN relaxation and search for lower states of the perfect supercell, in the DFT code (120 atoms): 39 s on one H200.", "DD-r²SCAN relaxation and search for lower states, in the DFT code, 2 runs (120 atoms): 46 to 48 s each on one H200.", "r²SCAN relaxation and search for lower states of the perfect supercell, in the DFT code (120 atoms): 177 s on 8 vCPUs (AMD EPYC).", "r²SCAN relaxation and search for lower states, in the DFT code, 2 runs (120 atoms): 268 to 286 s each on 8 vCPUs (AMD EPYC)."]}